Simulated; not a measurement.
{"property": "how strain changes a point defect's energies", "host": "bixbyite Sc2O3", "formula": "Sc2O3", "defect": "a vacancy of O paired with a vacancy of Sc", "symbol": "v_O–v_Sc", "method": "Plane-wave PAW DFT, in a supercell of 160 sites with one k-point away from Γ, Gaussian smearing of 0.01 eV and no symmetry, at 0 K and without vibrations, dispersion or spin–orbit coupling. Each charge starts from its own lowest site, structure and spin, which a search of many sites, rebonded shapes and random moves had found in r²SCAN and HSE06, without strain and with an older build. HSE06 relaxed the atoms to 0.005 eV/Å without strain, and to 0.01 at each strain of the series. DD-r²SCAN and r²SCAN each moved the atoms again, without strain. Each method has its own lattice and elastic constants, and its cutoff's middle is 510 eV in HSE06, 570 eV in DD-r²SCAN and 570 eV in r²SCAN. DD-r²SCAN is a dielectric-dependent global hybrid on r²SCAN, whose 23.5% of exact exchange is the inverse of r²SCAN's optical permittivity. Each relaxed cell was searched for lower electronic states, with an open shell's net spin held. A strained one starts from the unstrained structure and magnetic order, so another form may come lower under strain. Dipoles come from the stress less the perfect supercell's, averaged over the defect's own symmetry. Charged formation energies have Kumagai and Oba's correction, with r²SCAN's static permittivity and its slope in the strain. Their dipoles take the band edge's own slope, in place of the program's estimated offset.", "known_error": "Against measurements, and as a share of their mean size, HSE06 missed the volumes of 12 dopants in Si, Ge, GaAs and diamond by 20% on average, the pressure shifts of 16 levels in Si, Ge, GaAs and InP by 19%, and the traceless dipoles of 6 defects in Si and diamond by 26%, with every clear sign right. Most of those levels' shifts are largely the band's own. No other host was checked, and so no oxide or nitride.", "definitions": "Strain and stress are positive in tension. The conventional cell's a lies along x and its b in the plane of x and y, and tensors are listed as xx, yy, zz, yz, xz and xy. The elastic dipole is minus the formation energy's slope in the strain, with the atoms' chemical potentials fixed. The relaxation volume is that energy's slope in the pressure, where 1 Å³ is 6.24 meV/GPa. It's the crystal's change of volume at a fixed number of sites. An atom's listed neighbours are only its nearest, and may leave out bonds that are over about a tenth longer. So these volumes and the series leave out the new site that a vacancy's atom may take elsewhere, which its formation volume and enthalpy would include. A charged defect's values depend on where its electrons go, and have the Fermi level tied to the valence band's top unless they name the conduction band. Where a strain splits either edge, dipoles and slopes take its mean, while the series takes the highest valence state and the lowest conduction one. Under biaxial strain the crystal is a film on the named plane with a free face, and under uniaxial stress a bar along the named direction with free sides, both by linear elasticity. Slopes are for the printed orientation under each equivalent plane or direction. The series takes at each sign the one that lowers the energy most, as if the defect could turn. Each charge is oriented and turned by itself, so the difference of two charges' printed slopes needn't be a level's. The values hold only for the printed form and its copies under the host's symmetry. Any form on an unlike site or along an unlike bond wasn't strained, though it can lie close in energy and have slopes of the other sign.", "notes": ["By the search it can also take the charge +2, at which it wasn't strained.", "All the methods share a supercell and k-point that needn't have the host's symmetry. Where an unpaired electron has nearly equal orbitals to choose from, that can pick one or turn the dipole."], "host_crystal": {"space_group": "Ia-3", "a_b_c_Å": {"HSE06": [9.825, 9.825, 9.825], "DD-r²SCAN": [9.799, 9.799, 9.799], "r²SCAN": [9.834, 9.834, 9.834]}, "volume_per_atom_Å3": {"HSE06": 11.85, "DD-r²SCAN": 11.76, "r²SCAN": 11.89}, "bulk_modulus_GPa": {"HSE06": 182, "DD-r²SCAN": 192, "r²SCAN": 182}, "elastic_constants_in_HSE06_GPa": {"C11": 292, "C12": 128, "C44": 95}, "band_gap_eV": {"HSE06": 5.71, "DD-r²SCAN": 6.73, "r²SCAN": 4.44}, "gap_under_pressure_meV_per_GPa": {"HSE06": 8.1, "DD-r²SCAN": 8.1, "r²SCAN": 8.3}, "dipole_to_add_per_unit_charge_for_the_conduction_band_in_HSE06_eV": [1.5, 1.5, 1.5, 0.0, 0.0, 0.0]}, "states": [{"charge": -1, "net_spin_μB": 0, "structure_in_HSE06": {"point_group_within_0.1_Å": "1", "in_words": "A site of Sc, which in the perfect crystal has 6 neighbours at a mean 2.12 Å, is empty, with 5 O at 2.20 to 2.41 Å from its middle. A site of O, which in the perfect crystal has 4 neighbours at a mean 2.12 Å, is empty, with 3 Sc at 2.33 to 2.38 Å from its middle. The host's other largest moves are O by 0.31 Å.", "nearest_atoms_Å": ["O 1.62 1.45 0.89", "O -0.75 -1.06 -1.88", "Sc -2.02 -1.74 -0.53", "Sc -2.08 0.56 2.17", "O 1.78 1.99 -2.02", "Sc 0.27 -2.18 2.21", "O 2.25 -0.97 -1.63", "O -1.23 1.88 -1.62"]}, "elastic_dipole_eV": {"HSE06": [5.2, 7.1, 7.0, 1.9, 3.2, -3.8], "DD-r²SCAN": [4.9, 6.9, 7.0, 2.2, 3.4, -4.2], "r²SCAN": [4.6, 6.4, 6.5, 1.9, 3.2, -4.0]}, "relaxation_volume_Å3": {"HSE06": 5.6, "DD-r²SCAN": 5.2, "r²SCAN": 5.1}, "relaxation_volume_with_the_Fermi_level_at_the_conduction_band_Å3": {"HSE06": 4.3, "DD-r²SCAN": 3.9, "r²SCAN": 3.8}, "slopes_of_the_formation_energy": {"meV_per_%_of_biaxial_strain": {"(0 0 1), (0 1 0)": {"HSE06": -60, "DD-r²SCAN": -57, "r²SCAN": -52}, "(1 0 0)": {"HSE06": -96, "DD-r²SCAN": -95, "r²SCAN": -88}}, "meV_per_%_of_strain_under_uniaxial_stress": {"[1 1 0]": {"HSE06": 24, "DD-r²SCAN": 30, "r²SCAN": 29}, "[1 -1 0]": {"HSE06": -70, "DD-r²SCAN": -73, "r²SCAN": -69}, "[1 0 -1]": {"HSE06": 17, "DD-r²SCAN": 20, "r²SCAN": 19}, "[1 0 1]": {"HSE06": -62, "DD-r²SCAN": -64, "r²SCAN": -59}, "[0 1 -1]": {"HSE06": -13, "DD-r²SCAN": -10, "r²SCAN": -10}, "[0 1 1]": {"HSE06": -60, "DD-r²SCAN": -63, "r²SCAN": -57}}}}, {"charge": -2, "net_spin_μB": 1, "structure_in_HSE06": {"point_group_within_0.04_Å": "1", "in_words": "A site of Sc, which in the perfect crystal has 6 neighbours at a mean 2.12 Å, is empty, with 5 O at 2.35 to 2.40 Å from its middle. A site of O, which in the perfect crystal has 4 neighbours at a mean 2.12 Å, is empty, with 3 Sc at 2.15 to 2.24 Å from its middle. The largest moments, in μB, are 0.29 on Sc, 0.26 on Sc and 0.18 on Sc.", "nearest_atoms_Å": ["Sc 1.81 0.50 -2.21", "Sc 1.43 -2.02 0.75", "Sc -0.77 -1.69 -1.82", "O 0.43 -0.94 2.15", "O -2.08 -1.09 -0.48", "O 0.71 2.03 1.76", "O -2.26 1.60 2.05", "O -1.82 1.88 -0.94"]}, "elastic_dipole_eV": {"HSE06": [9.2, 7.2, 7.6, -2.2, -1.5, 2.1], "DD-r²SCAN": [9.2, 7.0, 7.5, -2.3, -1.6, 2.3], "r²SCAN": [8.5, 6.5, 6.9, -2.1, -1.5, 2.0]}, "relaxation_volume_Å3": {"HSE06": 7.0, "DD-r²SCAN": 6.6, "r²SCAN": 6.4}, "relaxation_volume_with_the_Fermi_level_at_the_conduction_band_Å3": {"HSE06": 4.4, "DD-r²SCAN": 4.0, "r²SCAN": 3.8}, "slopes_of_the_formation_energy": {"meV_per_%_of_biaxial_strain": {"(0 0 1)": {"HSE06": -98, "DD-r²SCAN": -96, "r²SCAN": -88}, "(0 1 0)": {"HSE06": -105, "DD-r²SCAN": -104, "r²SCAN": -95}, "(1 0 0)": {"HSE06": -67, "DD-r²SCAN": -63, "r²SCAN": -58}}, "meV_per_%_of_strain_under_uniaxial_stress": {"[1 1 0]": {"HSE06": -63, "DD-r²SCAN": -65, "r²SCAN": -59}, "[1 -1 0]": {"HSE06": -12, "DD-r²SCAN": -8, "r²SCAN": -8}, "[1 0 -1]": {"HSE06": -58, "DD-r²SCAN": -60, "r²SCAN": -54}, "[1 0 1]": {"HSE06": -22, "DD-r²SCAN": -20, "r²SCAN": -18}, "[0 1 -1]": {"HSE06": -53, "DD-r²SCAN": -52, "r²SCAN": -48}, "[0 1 1]": {"HSE06": 2, "DD-r²SCAN": 4, "r²SCAN": 4}}}}, {"charge": -3, "net_spin_μB": 0, "structure_in_HSE06": {"point_group_within_0.1_Å": "1", "in_words": "A site of Sc, which in the perfect crystal has 6 neighbours at a mean 2.12 Å, is empty, with 5 O at 2.37 to 2.40 Å from its middle. A site of O, which in the perfect crystal has 4 neighbours at a mean 2.12 Å, is empty, with 3 Sc at 2.05 to 2.14 Å from its middle. The host's other largest moves are O by 0.30 Å.", "nearest_atoms_Å": ["Sc 1.78 0.42 -2.14", "Sc 1.44 -1.95 0.68", "Sc -0.70 -1.65 -1.77", "O 0.43 -0.94 2.17", "O -2.08 -1.09 -0.47", "O -2.27 1.60 2.05", "O 0.72 2.05 1.77", "O -1.82 1.89 -0.94"]}, "elastic_dipole_eV": {"HSE06": [10.6, 11.3, 10.4, -2.8, -2.5, 2.6], "DD-r²SCAN": [10.7, 11.2, 10.4, -2.9, -2.7, 2.8], "r²SCAN": [9.9, 10.6, 9.6, -2.8, -2.5, 2.6]}, "relaxation_volume_Å3": {"HSE06": 9.5, "DD-r²SCAN": 9.0, "r²SCAN": 8.8}, "relaxation_volume_with_the_Fermi_level_at_the_conduction_band_Å3": {"HSE06": 5.5, "DD-r²SCAN": 5.1, "r²SCAN": 4.8}, "slopes_of_the_formation_energy": {"meV_per_%_of_biaxial_strain": {"(0 0 1)": {"HSE06": -128, "DD-r²SCAN": -126, "r²SCAN": -118}, "(0 1 0)": {"HSE06": -112, "DD-r²SCAN": -111, "r²SCAN": -100}, "(1 0 0)": {"HSE06": -124, "DD-r²SCAN": -121, "r²SCAN": -113}}, "meV_per_%_of_strain_under_uniaxial_stress": {"[1 1 0]": {"HSE06": -80, "DD-r²SCAN": -83, "r²SCAN": -77}, "[1 -1 0]": {"HSE06": -17, "DD-r²SCAN": -14, "r²SCAN": -13}, "[1 0 -1]": {"HSE06": -73, "DD-r²SCAN": -76, "r²SCAN": -69}, "[1 0 1], [0 1 1]": {"HSE06": -12, "DD-r²SCAN": -10, "r²SCAN": -8}, "[0 1 -1]": {"HSE06": -82, "DD-r²SCAN": -82, "r²SCAN": -77}}}}], "levels": [{"transition": "(-1/-2)", "notes": ["These charges' lowest forms are different centres, on unlike sites, along unlike axes or with their parts exchanged. So this level and its shifts hold only if the defect can move from one to the other."], "above_the_valence_band_eV": {"HSE06": 4.66, "DD-r²SCAN": 5.14, "r²SCAN": 3.84}, "growth_of_its_distance_from_the_valence_band_meV_per_GPa": {"HSE06": 9, "DD-r²SCAN": 9, "r²SCAN": 8}, "growth_of_its_distance_from_the_conduction_band_meV_per_GPa": {"HSE06": -1, "DD-r²SCAN": 0, "r²SCAN": 0}}, {"transition": "(-2/-3)", "notes": ["In r²SCAN it lies outside the gap."], "above_the_valence_band_eV": {"HSE06": 5.43, "DD-r²SCAN": 6.06, "r²SCAN": 4.62}, "growth_of_its_distance_from_the_valence_band_meV_per_GPa": {"HSE06": 15, "DD-r²SCAN": 15, "r²SCAN": 15}, "growth_of_its_distance_from_the_conduction_band_meV_per_GPa": {"HSE06": -7, "DD-r²SCAN": -7, "r²SCAN": -7}}], "agreement_of_the_methods": "Each of the defect's volumes and slopes has 3 methods. Of the 33 that aren't close to zero, they agree on every sign, and their range is a median 10% of the largest size. They agree on the order of the charges' volumes.", "series_in_HSE06": {"hydrostatic_pressure": {"volume_change_%": [-1.5, 0.0, 1.5], "pressure_GPa": [2.83, 0.0, -2.64], "band_gap_eV": [5.734, 5.712, 5.69], "charge_-1": {"change_in_formation_energy_meV": [88, 0, -105], "mean_distance_from_an_empty_site_of_Sc_to_its_neighbours_Å": [2.304, 2.33, 2.355], "mean_distance_from_an_empty_site_of_O_to_its_neighbours_Å": [2.333, 2.351, 2.369]}, "charge_-2": {"change_in_formation_energy_meV": [110, 0, -128], "mean_distance_from_an_empty_site_of_Sc_to_its_neighbours_Å": [2.346, 2.377, 2.407], "mean_distance_from_an_empty_site_of_O_to_its_neighbours_Å": [2.179, 2.201, 2.224]}, "charge_-3": {"change_in_formation_energy_meV": [149, 0, -168], "mean_distance_from_an_empty_site_of_Sc_to_its_neighbours_Å": [2.356, 2.387, 2.417], "mean_distance_from_an_empty_site_of_O_to_its_neighbours_Å": [2.083, 2.104, 2.126]}, "(-1/-2)_between_different_centres_above_the_valence_band_eV": [4.678, 4.656, 4.633], "(-2/-3)_above_the_valence_band_eV": [5.465, 5.426, 5.386]}, "biaxial_strain_on_(0 0 1)_unless_another_is_named": {"strain_%": [-2.0, -1.0, 0.0, 1.0, 2.0], "stress_GPa": [-6.55, -3.17, 0.0, 2.97, 5.76], "volume_change_per_unit_strain": 1.13, "band_gap_eV": [5.673, 5.697, 5.712, 5.649, 5.582], "rise_of_the_valence_top_beyond_its_mean_slope_meV": [67, 31, 0, 46, 92], "charge_-1": {"plane": ["(0 0 1)", "(0 0 1)", null, "(1 0 0)", "(1 0 0)"], "change_in_formation_energy_meV": [-25, 11, 0, -160, -353], "mean_distance_from_an_empty_site_of_Sc_to_its_neighbours_Å": [2.296, 2.313, 2.33, 2.35, 2.371], "mean_distance_from_an_empty_site_of_O_to_its_neighbours_Å": [2.33, 2.341, 2.351, 2.368, 2.385]}, "charge_-2": {"plane": ["(1 0 0)", "(1 0 0)", null, "(0 1 0)", "(0 1 0)"], "change_in_formation_energy_meV": [-77, -13, 0, -216, -473], "mean_distance_from_an_empty_site_of_Sc_to_its_neighbours_Å": [2.342, 2.359, 2.377, 2.405, 2.435], "mean_distance_from_an_empty_site_of_O_to_its_neighbours_Å": [2.172, 2.187, 2.201, 2.223, 2.244]}, "charge_-3": {"plane": ["(0 1 0)", "(0 1 0)", null, "(0 0 1)", "(0 0 1)"], "change_in_formation_energy_meV": [-70, -3, 0, -282, -599], "mean_distance_from_an_empty_site_of_Sc_to_its_neighbours_Å": [2.332, 2.359, 2.387, 2.411, 2.436], "mean_distance_from_an_empty_site_of_O_to_its_neighbours_Å": [2.071, 2.087, 2.104, 2.118, 2.131]}, "(-1/-2)_between_different_centres_above_the_valence_band_eV": [4.603, 4.632, 4.656, 4.599, 4.536], "(-2/-3)_above_the_valence_band_eV": [5.433, 5.436, 5.426, 5.36, 5.301]}, "uniaxial_stress_along_[1 1 0]_unless_another_is_named": {"strain_%": [-1.0, 0.0, 1.0], "stress_GPa": [-2.39, 0.0, 2.29], "volume_change_per_unit_strain": 0.43, "band_gap_eV": [5.704, 5.712, 5.688], "rise_of_the_valence_top_beyond_its_mean_slope_meV": [15, 0, 18], "charge_-1": {"direction": ["[1 1 0]", null, "[1 -1 0]"], "change_in_formation_energy_meV": [-48, 0, -92], "mean_distance_from_an_empty_site_of_Sc_to_its_neighbours_Å": [2.322, 2.33, 2.336], "mean_distance_from_an_empty_site_of_O_to_its_neighbours_Å": [2.346, 2.351, 2.354]}, "charge_-2": {"direction": ["[0 1 1]", null, "[1 1 0]"], "change_in_formation_energy_meV": [-39, 0, -104], "mean_distance_from_an_empty_site_of_Sc_to_its_neighbours_Å": [2.372, 2.377, 2.39], "mean_distance_from_an_empty_site_of_O_to_its_neighbours_Å": [2.201, 2.201, 2.211]}, "charge_-3": {"direction": ["[1 0 1]", null, "[0 1 -1]"], "change_in_formation_energy_meV": [-43, 0, -145], "mean_distance_from_an_empty_site_of_Sc_to_its_neighbours_Å": [2.375, 2.387, 2.394], "mean_distance_from_an_empty_site_of_O_to_its_neighbours_Å": [2.1, 2.104, 2.115]}, "(-1/-2)_between_different_centres_above_the_valence_band_eV": [4.665, 4.656, 4.644], "(-2/-3)_above_the_valence_band_eV": [5.422, 5.426, 5.386]}}, "run_times": ["HSE06 relaxation and search for lower states of the perfect supercell, in the DFT code (160 atoms): 33 s on one H200.", "HSE06 relaxation and search for lower states, in the DFT code, 3 runs (158 atoms): 1,183 to 3,077 s each on 16 vCPUs (AMD EPYC, AMD EPYC 9755).", "HSE06 relaxations and searches for lower states under strain of the perfect supercell, in the DFT code, 9 runs (160 atoms): 64 to 115 s each on one H200.", "HSE06 relaxations and searches for lower states under strain, in the DFT code, 3 runs (158 atoms): 7,870 to 18,431 s each on 16 vCPUs (AMD EPYC, Intel Xeon).", "DD-r²SCAN relaxation and search for lower states of the perfect supercell, in the DFT code (160 atoms): 51 s on one H200.", "DD-r²SCAN relaxation and search for lower states, in the DFT code, 3 runs (158 atoms): 56 to 91 s each on one H100.", "r²SCAN relaxation and search for lower states of the perfect supercell, in the DFT code (160 atoms): 311 s on 8 vCPUs (AMD EPYC).", "r²SCAN relaxation and search for lower states, in the DFT code, 3 runs (158 atoms): 321 to 873 s each on 8 vCPUs (AMD EPYC)."]}